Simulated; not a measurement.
{"series": "Adsorption of GaEt3 on monoclinic HfO₂(001)", "what_changes": "how the surface is ended", "about": "These values are gathered from the members' own records, and the series may have further members that aren't given here. A pair of members is compared in the methods that have both. The methods disagree on it if two put it in opposite orders, each by more than any stated margin, and it's otherwise too close to tell if one is within that margin. Signs are counted likewise. A percentage is null where the mean size is within the margin. Agreement between methods doesn't show that they're right.", "quantities": [{"quantity": "adsorption energy, in eV", "methods_and_checks": ["Plane-wave PAW DFT, with one adsorbate in a periodic slab's cell. A learned potential proposed the poses, r²SCAN+rVV10 relaxed the best, and the other functionals took its lowest structure, which they relaxed again on metals and left as it was elsewhere, so another form may be lower in them. Each value is for the lowest structure found in which the adsorbate stays whole, counted from the clean slab and the free adsorbate, and is negative for binding. A member that reacted in every start, or in effect in its lowest structure, is missing. Reactions weren't searched for and no barrier was calculated, so a member with no remark on a lower product may be only metastable too. Members can also differ in their cell, as each one's coverage shows, and unlike surfaces in their slab's thickness and in how fully they're ended."], "members": [{"member": "bare monoclinic HfO₂(001)", "note": "0.9 per nm²; C bonded to the surface's Hf at 2.53 Å; counted from a metastable form of the clean slab; its class is unchecked against measurements", "r²SCAN+rVV10": -1.96, "rev-vdW-DF2": -1.49, "RPBE-D3": -1.37, "HSE06-D3": -2.04, "ωB97M-V": -1.95}, {"member": "fluorinated monoclinic HfO₂(001), with 7.6 bridging F per nm²", "note": "0.9 per nm²; Ga bonded to the surface's O at 2.05 Å; counted from a metastable form of the clean slab; its class is unchecked against measurements", "r²SCAN+rVV10": -1.45, "rev-vdW-DF2": -1.04, "RPBE-D3": -0.9, "HSE06-D3": -1.49, "ωB97M-V": -1.48}, {"member": "aminated monoclinic HfO₂(001), with 3.8 bridging NH₂ and 3.8 bridging OH per nm²", "note": "0.9 per nm²; Ga bonded to the surface's O at 2.12 Å; counted from a metastable form of the clean slab; its class is unchecked against measurements", "r²SCAN+rVV10": -1.28, "rev-vdW-DF2": -0.93, "RPBE-D3": -1.06, "HSE06-D3": -1.39, "ωB97M-V": -1.36}, {"member": "hydroxylated monoclinic HfO₂(001), with 7.6 bridging OH per nm²", "note": "0.9 per nm²; Ga bonded to the surface's O at 2.08 Å; its class is unchecked against measurements", "r²SCAN+rVV10": -1.41, "rev-vdW-DF2": -1.06, "RPBE-D3": -1.07, "HSE06-D3": -1.5, "ωB97M-V": -1.46}], "agreement": {"margin": 0.05, "all methods": {"on_each_member's_sign": {"agree": 4, "disagree": 0}, "on_each_pair's_order": {"agree": 3, "disagree": 1, "too_close_to_tell": 2}}, "rev-vdW-DF2 against r²SCAN+rVV10": {"on_each_member's_sign": {"agree": 4, "disagree": 0}, "on_each_pair's_order": {"agree": 5, "disagree": 0, "too_close_to_tell": 1}, "mean_difference": 0.395, "mean_absolute_difference_as_percent_of_the_mean_size": 25.9, "mean_absolute_difference_in_changes_between_members_as_percent_of_their_mean_size": 20.2}, "RPBE-D3 against r²SCAN+rVV10": {"on_each_member's_sign": {"agree": 4, "disagree": 0}, "on_each_pair's_order": {"agree": 3, "disagree": 1, "too_close_to_tell": 2}, "mean_difference": 0.425, "mean_absolute_difference_as_percent_of_the_mean_size": 27.9, "mean_absolute_difference_in_changes_between_members_as_percent_of_their_mean_size": 63.5}, "HSE06-D3 against r²SCAN+rVV10": {"on_each_member's_sign": {"agree": 4, "disagree": 0}, "on_each_pair's_order": {"agree": 5, "disagree": 0, "too_close_to_tell": 1}, "mean_difference": -0.08, "mean_absolute_difference_as_percent_of_the_mean_size": 5.2, "mean_absolute_difference_in_changes_between_members_as_percent_of_their_mean_size": 10.6}, "ωB97M-V against r²SCAN+rVV10": {"on_each_member's_sign": {"agree": 4, "disagree": 0}, "on_each_pair's_order": {"agree": 5, "disagree": 0, "too_close_to_tell": 1}, "mean_difference": -0.0375, "mean_absolute_difference_as_percent_of_the_mean_size": 2.8, "mean_absolute_difference_in_changes_between_members_as_percent_of_their_mean_size": 13.9}}}]}